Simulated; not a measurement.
{"formula": "La3BiO3", "space_group": "C2/m", "property": "quasiparticle band gap", "method": {"name": "G₀W₀ from r²SCAN with the DFT code's correction for the incomplete basis and the self-energy's off-diagonal terms, without phonons or spin–orbit coupling, but for the values that name the coupling", "program": "The DFT code, with the basis correction and the off-diagonal terms from", "known_error": "In our tests on 3 compounds of La or Th, G₀W₀ from r²SCAN with the basis correction and the off-diagonal terms missed 3 measured band gaps by 0.4 eV on average (by 7% in the median) and by 0.6 at worst, and was always too wide. Spin–orbit coupling was included in those tests. In our tests on nine simple compounds of Tl, Pb or Bi, with an extrapolated basis, G₀W₀ from r²SCAN was 0.3 eV too wide on average with spin–orbit coupling."}, "notes": ["For the gap with spin–orbit coupling, each band edge is moved as the coupling moves it in r²SCAN.", "Coordinates of k are in the reciprocal axes of the conventional cell."], "values": {"band_gap_eV": 1.34, "gap_type": "indirect", "valence_top_at": "Γ", "conduction_bottom_at": "near k = (1, 0.26, 0)", "least_direct_gap_eV": 1.48, "least_direct_gap_at": "Γ", "numerical_error_eV": 0.27, "quasiparticle_weight_at_valence_top": 0.76, "quasiparticle_weight_at_conduction_bottom": 0.75, "gap_between_the_same_states_in_r²SCAN_eV": 0.83, "gap_between_the_same_states_with_bare_exchange_eV": 6.3, "band_gap_with_spin_orbit_eV": 1.18, "least_direct_gap_with_spin_orbit_eV": 1.34}, "structure": {"cell": {"a": 13.943, "b": 4.163, "c": 12.409, "beta": 118.79}, "sites": [["La", "4i", 0.1207, 0, 0.4427], ["La", "4i", 0.1285, 0, 0.9021], ["La", "4i", 0.3492, 0, 0.7954], ["Bi", "4i", 0.3768, 0, 0.3171], ["O", "4i", 0.0631, 0, 0.2009], ["O", "4i", 0.3105, 0, 0.5898], ["O", "4i", 0.341, 0, 0.9888]], "relaxed_in": "r²SCAN", "starting_structure": "a guess, made by putting other elements into another crystal's structure, and relaxing or resizing it with learned potentials"}, "ground_state": {"method": "r²SCAN", "program": "dft", "energy_above_hull_meV_per_atom": 0, "band_gap_eV": 0.83, "band_gap_with_spin_orbit_eV": 0.68, "magnetic_order": "none"}, "notes_on_the_results": {"notes": ["On 24 k-points, with the screening and the empty bands cut off at 100 eV, G₀W₀'s gap is an unconverged 1.38 eV between the two states that form the edges with the basis correction, but before the bands mix. Extrapolating the mesh, from 10 and 24 points, changes that by +0.01 eV. The DFT code's own correction for the incomplete basis, taken from two further runs on that finer mesh, one without it and one with it and with the program's own choice of bands and screening cutoff, changes it by +0.04 eV. The self-energy's off-diagonal terms, which let the bands mix, are from one more run on that mesh, with more bands, and change the gap by −0.09 eV. An edge lies between the mesh's points, where the correction is interpolated. The numerical error is about ±0.27 eV, mostly from the basis. The basis's share of that error isn't measured for this crystal, but is taken as 40% of the correction, and at least 0.25 eV. That of the mixing is taken as 1% of the gap.", "r²SCAN can mix the empty f levels of La with the d levels, which the off-diagonal terms can undo.", "The weights Z, the gaps between the same states and any remark on the bands' order are for the states before they mix.", "The compact f levels of La converge very slowly with the basis in GW, so where they form a band edge, the gap rests on the DFT code's correction for that basis, and may be off by a few tenths of an eV.", "The quasiparticle equation is linearised, but for the off-diagonal terms' effect, which is the difference between its roots with and without them. The weights Z are from the runs without the basis correction.", "The DFT code gives the quasiparticle levels and their correction for the basis, and our own scripts extrapolate them in k-points and interpolate them onto a denser mesh of k-points."]}, "run_times": {"this_property": ["G₀W₀@r²SCAN quasiparticle energies with their ground state (14 atoms, 10 k-points, 783 bands, 100 eV screening cutoff): 86 s on 4 vCPUs (AMD EPYC).", "G₀W₀@r²SCAN quasiparticle energies with their ground state (14 atoms, 24 k-points, 783 bands, 100 eV screening cutoff): 72 s on 16 vCPUs (AMD EPYC).", "r²SCAN single point with band energies, 2 runs (14 atoms, 80 k-points): 18 s (bands at 2 k-points) and 21 s (bands at 9 k-points) on 4 vCPUs (AMD EPYC).", "G₀W₀@r²SCAN quasiparticle energies without the basis correction, with their ground state (14 atoms, 24 k-points, 783 bands, 100 eV screening cutoff): 2.9 min on 4 vCPUs (Intel Xeon).", "G₀W₀@r²SCAN quasiparticle energies with the basis correction, with their ground state (14 atoms, 24 k-points, 542 bands, 100 eV screening cutoff): 2.7 min on 4 vCPUs (Intel Xeon).", "G₀W₀@r²SCAN quasiparticle energies with the basis correction and off-diagonal terms, with their ground state (14 atoms, 24 k-points, 653 bands, 100 eV screening cutoff): 16 min on 4 vCPUs (Intel Xeon).", "r²SCAN+SOC single point with band energies (14 atoms, 54 k-points, with a search for the band edges over many further k-points): 41 s on 16 vCPUs (AMD EPYC).", "Together these used 2.1 vCPU-hours."]}}